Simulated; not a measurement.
{"formula": "Ba7Al(BO3)6", "space_group": "R-3", "property": "magnetic ground state among collinear orders", "method": {"name": "r²SCAN", "program": "dft", "known_error": "On oxides and halides that come out as metals without a U in our tests, it told rightly whether a magnet has a net moment or is an antiferromagnet in 25 of 44, and gave moments to 32 of 38 that have no magnetic order. Its competing phases and elements may have used one too. Put on one zero, their energies agreed within 0.13 meV per atom in nine of ten, but about one magnetic run in fifty ended in another state."}, "notes": ["The moments are spins alone, and a site's is that within a sphere whose radius is about 0.4 of its atom's shortest bond.", "A label such as O1 counts that element's sites, in the structure's order.", "Without a U, r²SCAN can turn an insulating oxide or halide with moments into a metal.", "r²SCAN can give a metal moments that are too large, or that the real one lacks, and can choose the wrong order."], "caution": "Some of these results are doubtful; see the notes after them.", "structure": {"cell": {"a": 13.037, "c": 9.512}, "sites": [["Ba", "3a", 0, 0, 0], ["Ba", "18f", 0.0424, 0.4725, 0.2984], ["Al", "3b", 0, 0, 0.5], ["B", "18f", 0.0587, 0.1884, 0.2575], ["O", "18f", 0.0087, 0.2535, 0.2116], ["O", "18f", 0.0351, 0.1396, 0.3917], ["O", "18f", 0.0382, 0.8637, 0.1727]], "relaxed_in": "r²SCAN", "starting_structure": "a guess, made by putting other elements into another crystal's structure, and relaxing or resizing it with learned potentials"}, "values": {"magnetic_order": "ferromagnetic", "kind_of_order_is_decided_in_this_method": false, "net_moment_μB_per_formula_unit": 1.0, "magnetisation_T": 0.025, "site_moments_μB": {"O1": 0.04, "O3": 0.05}, "spin_polarisation_at_fermi_level_percent": -98, "whole_band_gap_of_the_insulating_spin_eV": 5.32, "list_of_orders": [{"order": "parallel spins", "energy_meV_per_magnetic_atom": 0}, {"order": "no moments", "energy_meV_per_magnetic_atom": 2.1}]}, "ground_state": {"method": "r²SCAN", "program": "dft", "energy_above_hull_meV_per_atom": 11}, "notes_on_the_results": {"notes": ["By their coarse meshes of k-points, the list's energies can be several meV off.", "The polarisation is averaged over about 0.1 eV, and is negative since it favours the minority spin.", "The magnetic order is undecided, since no order with opposed spins was tried. The values are for parallel spins.", "This is the lowest state found from two collinear starts. The list's distances and energies, per O, are from rougher runs with fewer k-points, on the structure relaxed from parallel spins. With the full k-points, and relaxed only where that promised a gain, the best other state lies 2.2 meV per O higher.", "The ground state's Fermi level lies less than 0.1 eV below a gap of about 5.1 eV, with 1 hole between them for every 32 atoms. A functional without exact exchange, or a high symmetry, can spread out a carrier that the real crystal traps. It is a half-metal, with its gap in the majority spin."]}}